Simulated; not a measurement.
{"material": "R32 Ni₃Se₂(10-11) on Pbca PdSe₂(001)", "family": "metals on semiconductors and insulators", "design": {"substrate": "PdSe2", "film": "Ni3Se2", "fit": 1}, "method": "One abrupt interface between two stoichiometric slabs in vacuum, at 0 K, with the film strained to the substrate. Indices are on the axes of each space group's standard setting. Each crystal was relaxed beforehand in r²SCAN+rVV10 in VASP. The learned potential PET-MAD ranked its faces and endings, and with D3 chose the arrangement, and but for magnetic metals and some other magnets set the film's thinning and inner displacements and each slab's far face, which DFT holds as they are. r²SCAN+rVV10 in our DFT code (PAW, 480 eV, dipole correction) relaxed up to 6 Å on each side of the interface, and the same atoms of each slab alone, for up to three pairs of endings. The values are those of the pair with the highest work of separation less the cost of its two cuts, which is the potential's. Band edges are those of the unstrained bulk crystals in HSE06, plus any spin–orbit shift, lined up by the atoms' potentials in each slab's middle, and followed to the interface along any field there. The spin–orbit shifts of PdSe₂ are HSE06's own, on that build. They're how far the whole zone's edges move, against the mean potential, when the coupling is turned on.", "check_against_measurements": {"summary": "The barriers were compared with published measurements on 249 pairs, whatever face was measured and with a pair's two barriers related by its measured gap, and were 0.45 eV off for electrons and 0.53 for holes (root mean square), with the largest misses on wide gaps. Their differences between two substrates under one metal beat predicting none, though for electrons only narrowly without the gaps of over 5 eV, but those between two metals on one substrate didn't: they were 0.44 eV off against 0.38, though 70% of those measured at 0.2 eV or more had the right sign. The works were compared with those of 62 pairs, mostly from liquid drops on ceramics or glass and then raised by 28% (the median by which the solid metals' calculated surface energies exceed their liquids' measured surface tensions), and were 0.76 J/m² too high on average, most of all on nitrides, SiC and diamond, and their differences were worse than predicting none (1.04 against 0.54 J/m²). The dipole is unchecked. Where two metals' barriers were calculated to differ by 0.65 eV or more, the measured difference was typically a third of that, so a ranking of metals is the calculation's, and may not hold in real contacts. The 25 electron barriers that were calculated at 0.6 eV or less, with 1.5 eV or more for holes, were 0.5 eV too low on average. About a fifth of the library was added after this comparison: most of its magnets, ordered alloys and semimetals, every crystal of over 24 atoms, and those with Pr, Nd or a noble gas. Eleven electron barriers with those metals, seven of them Cr's, were then 0.77 eV off, or 0.43 without Cr on BN, which was 2.2 eV too low. Three more were stopped unfinished.", "properties": {"electron barrier": {"bar": "missed, with an error in a change of substrate of 0.63 eV, against a bar of 0.40 and 1.31 for predicting no change", "least_change_taken_as_resolved": "0.65 eV"}, "hole barrier": {"bar": "missed, with an error in a change of substrate of 0.80 eV, against a bar of 0.40 and 1.71 for predicting no change", "least_change_taken_as_resolved": "0.8 eV"}}, "failed": {"a barrier's change between two metals on one substrate": "an error of 0.44 eV, against a bar of 0.40 and 0.38 for predicting no change", "work of separation": "an error in a change of 1.04 J/m², against a bar of 0.45 and 0.54 for predicting no change"}}, "known_limit": "Against measurements of liquid metals on crystals with a gap, this method's works of separation did worse than predicting no change. They are those of ideal, clean faces, and can be many times the measured ones, above all on diamond, SiC and nitrides.", "warnings": ["Nothing tests how far the two crystals would react in time, or whether this interface could be grown. Other faces, endings or oxygen contents can give very different values."], "caution": "Some of these results are doubtful; see the notes after them.", "substrate": {"formula": "PdSe2", "space_group": "Pbca", "lattice_lengths_A": [5.777, 5.901, 7.745], "face": "(001)", "cells_in_the_ending": 1, "outer_planes_before_relaxing": "Se₂, Pd₂ at 0.7 Å, Se₂ at 1.4 Å", "on_the_relaxed_bare_face": "each element's outermost atom lies at a depth of 0.0 Å for Se and 0.8 Å for Pd", "hse06_gap_eV": 0.6, "r2scan_rvv10_gap_without_spin_orbit_coupling_eV": 0.07, "spin_orbit_coupling_included": true, "bare_ionisation_energy_eV": 5.09, "bare_electron_affinity_eV": 4.49}, "film": {"formula": "Ni3Se2", "space_group": "R32", "lattice_lengths_A": [5.96, 5.96, 7.173], "face": "(10-11)", "cells_in_the_ending": 1, "outer_planes_before_relaxing": "NiSe, Ni at 1.1 Å, NiSe at 2.1 Å", "on_the_relaxed_bare_face": "each element's outermost atom lies at a depth of 0.0 Å for Se and 0.3 Å for Ni", "note": "The lattice lengths are the unstrained crystal's, and the bare levels the strained film's.", "bare_work_function_eV": 4.64}, "fit": "2 cells of Ni₃Se₂(10-11) on 1 of PdSe₂(001), with [10-1-2] along [100], in 34.1 Å² and 66 atoms; the film is strained by −1.0% and −1.9% in the plane and +1.6% along its normal", "values": {"electron_barrier_eV": 0.29, "hole_barrier_eV": 0.3, "work_of_separation_J_per_m2": 0.92, "shortest_distance_across_A": 2.33, "interface_dipole_eV": -0.15}, "standard_errors": {"electron_barrier_eV": 0.2, "hole_barrier_eV": 0.2, "interface_dipole_eV": 0.2}, "definitions": {"electron_barrier_eV": "The substrate's conduction edge less the Fermi level.", "hole_barrier_eV": "The Fermi level less the substrate's valence edge.", "work_of_separation_J_per_m2": "The energy to part the interface into two relaxed slabs, with the film still strained.", "shortest_distance_across_A": "The shortest distance between an atom of the substrate and one of the film.", "interface_dipole_eV": "How far joining raises the film's levels against the substrate's, from where a common vacuum level puts them.", "standard_errors": "Rough allowances for tied endings, a field in a slab, charge in r²SCAN's bands or a semimetal's gap on the k-mesh. They aren't statistical, and leave out the method's own error."}, "search": ["the learned potential PET-MAD, with D3's dispersion, relaxed 32 placings, and has a work of separation of 1.12 J/m² for this one", "PdSe₂ ends, before relaxing and in one cell of its face, in Se₂, Pd₂ at 0.7 Å, Se₂ at 1.4 Å", "Ni₃Se₂ ends, before relaxing and in one cell of its face, in NiSe, Ni at 1.1 Å, NiSe at 2.1 Å", "Ni₃Se₂ is chiral, and the search may have laid it in either hand"], "other_endings": [], "bonding": "shortest distance across 2.33 Å (Ni–Se, the film's atom first); contacts within 1.17 times their covalent radii and 0.7 Å of both atoms' shortest: Ni–Se 5.9 per nm² at 2.33–2.40 Å", "structure": {"cell_A": [[5.777, 0.0, 0.0], [0.0, 5.901, 0.0], [0.0, 0.0, 48.0]], "symbols": "Se Se Pd Pd Se Se Se Se Pd Pd Se Se Se Se Pd Pd Se Se Se Se Pd Pd Se Se Se Se Pd Pd Se Se Se Se Pd Pd Se Se Se Ni Ni Ni Se Se Ni Ni Ni Se Se Ni Ni Ni Se Se Ni Ni Ni Se Se Ni Ni Ni Se Se Ni Ni Ni Se", "substrate_atoms": 36, "positions_from_the_learned_potential_A": [[5.14, 5.23, 7.16], [3.53, 2.28, 7.16], [2.92, 0.04, 7.95], [5.75, 2.99, 7.95], [0.64, 0.72, 8.61], [2.25, 3.67, 8.61], [3.53, 0.69, 10.97], [5.13, 3.64, 10.97], [0.0, 0.0, 11.68], [2.89, 2.95, 11.68], [2.24, 5.2, 12.4], [0.65, 2.25, 12.4], [5.13, 5.2, 14.83], [3.53, 2.25, 14.83], [2.89, 0.0, 15.55], [0.0, 2.95, 15.55], [0.65, 0.7, 16.27], [2.24, 3.65, 16.27], [3.53, 0.7, 18.7], [5.13, 3.65, 18.7], [0.0, 0.0, 19.42], [2.89, 2.95, 19.42], [2.24, 5.2, 20.15], [0.65, 2.25, 20.15], [5.13, 5.2, 22.57], [3.53, 2.25, 22.57], [2.89, 0.0, 23.3], [0.0, 2.95, 23.3], [0.65, 0.69, 24.01], [2.24, 3.65, 24.0], [3.56, 0.74, 26.35], [5.1, 3.65, 26.4], [5.76, 0.0, 27.09], [2.88, 2.96, 27.19], [2.26, 5.23, 27.8], [0.59, 2.24, 27.89], [0.22, 2.05, 40.84], [3.88, 2.87, 40.51], [1.67, 3.51, 39.66], [2.48, 5.63, 38.55], [3.07, 2.0, 38.52], [0.36, 1.98, 36.48], [3.91, 2.7, 36.44], [1.75, 3.47, 35.39], [2.47, 5.66, 34.33], [3.15, 1.99, 34.27], [0.41, 1.96, 32.26], [3.97, 2.7, 32.17], [1.81, 3.46, 31.14], [5.5, 2.64, 30.06], [3.26, 2.01, 30.02], [3.11, 5.0, 40.84], [0.99, 5.82, 40.51], [4.55, 0.56, 39.66], [5.37, 2.68, 38.55], [0.19, 4.95, 38.52], [3.25, 4.93, 36.48], [1.02, 5.65, 36.44], [4.64, 0.52, 35.39], [5.37, 2.7, 34.33], [0.25, 4.93, 34.3], [3.27, 4.94, 32.25], [1.03, 5.62, 32.21], [4.65, 0.51, 31.14], [2.45, 5.69, 30.07], [0.25, 4.89, 30.13]], "relaxed_positions_A": [[5.14, 5.23, 7.16], [3.53, 2.28, 7.16], [2.92, 0.04, 7.95], [5.75, 2.99, 7.95], [0.64, 0.72, 8.61], [2.25, 3.67, 8.61], [3.53, 0.69, 10.97], [5.13, 3.64, 10.97], [0.0, 0.0, 11.68], [2.89, 2.95, 11.68], [2.24, 5.2, 12.4], [0.65, 2.25, 12.4], [5.13, 5.2, 14.83], [3.53, 2.25, 14.83], [2.89, 0.0, 15.55], [0.0, 2.95, 15.55], [0.65, 0.7, 16.27], [2.24, 3.65, 16.27], [3.53, 0.7, 18.7], [5.13, 3.65, 18.7], [0.0, 0.0, 19.42], [2.89, 2.95, 19.42], [2.24, 5.2, 20.15], [0.65, 2.25, 20.15], [5.13, 5.2, 22.57], [3.53, 2.25, 22.57], [2.89, 0.0, 23.3], [0.0, 2.95, 23.3], [0.65, 0.7, 24.01], [2.24, 3.65, 24.02], [3.58, 0.72, 26.31], [5.13, 3.65, 26.37], [5.8, -0.0, 27.08], [2.89, 2.93, 27.13], [2.3, 5.22, 27.81], [0.59, 2.23, 27.89], [0.18, 2.07, 40.84], [3.84, 2.89, 40.51], [1.63, 3.53, 39.66], [2.44, 5.64, 38.55], [3.04, 2.01, 38.52], [0.32, 1.99, 36.48], [3.87, 2.72, 36.44], [1.71, 3.49, 35.38], [2.44, 5.66, 34.34], [3.12, 2.0, 34.28], [0.4, 1.97, 32.26], [3.96, 2.71, 32.19], [1.82, 3.47, 31.14], [5.5, 2.64, 30.08], [3.27, 2.03, 30.0], [3.07, 5.02, 40.84], [0.95, 5.84, 40.51], [4.52, 0.58, 39.66], [5.33, 2.69, 38.55], [0.15, 4.96, 38.52], [3.21, 4.95, 36.48], [0.98, 5.67, 36.44], [4.6, 0.54, 35.38], [5.34, 2.71, 34.34], [0.22, 4.94, 34.29], [3.25, 4.95, 32.25], [1.02, 5.64, 32.21], [4.63, 0.52, 31.15], [2.43, 5.71, 30.08], [0.23, 4.9, 30.11]], "largest_force_eV_per_A": 0.008}, "notes_on_the_results": {"warnings": ["The Fermi level has reached r²SCAN's own valence band, whose carriers hold it back, so the barriers are less sure. The edges are read just behind the relaxed atoms.", "The comparison with measurements had no search of the whole zone, and took every spin–orbit shift from r²SCAN, so it doesn't test how the edges of PdSe₂ are found here."]}, "run_times": ["structure search with the learned potential PET-MAD and D3 (66 atoms): 107 s on 16 vCPUs (AMD EPYC).", "r²SCAN+rVV10 potentials and edges of a bulk crystal in our DFT code (12 atoms): 7 s on 16 vCPUs (AMD EPYC).", "HSE06 band edges of a bulk crystal in our DFT code (12 atoms): 19 s on 16 vCPUs (AMD EPYC).", "r²SCAN+rVV10 relaxation of a slab in our DFT code, 3 runs (30 to 66 atoms): 33 to 293 s each on 16 vCPUs (AMD EPYC).", "r²SCAN+rVV10 single point of a slab in our DFT code, 3 runs (30 to 66 atoms): 48 to 396 s each on 16 vCPUs (AMD EPYC, Intel Xeon).", "HSE06 band edges of PdSe₂, at listed points and over the zone, in our DFT code (12 atoms): 21 s on 16 vCPUs (AMD EPYC).", "HSE06 band edges of PdSe₂ over the zone, without and with spin–orbit coupling, each started from r²SCAN, in our DFT code (12 atoms): 339 s on 16 vCPUs (Intel Xeon)."]}